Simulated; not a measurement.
{"material": "Pm-3m YPd₃(110) on Fdd2 Ag₂O₃(010)", "family": "metals on semiconductors and insulators", "design": {"substrate": "Ag2O3", "film": "YPd3", "fit": 1}, "method": "One abrupt interface between two stoichiometric slabs in vacuum, at 0 K, with the film strained to the substrate. Indices are on the axes of each space group's standard setting. Each crystal was relaxed beforehand in r²SCAN+rVV10 in VASP. The learned potential PET-MAD ranked its faces and endings, and with D3 chose the arrangement, and but for magnetic metals and some other magnets set the film's thinning and inner displacements and each slab's far face, which DFT holds as they are. r²SCAN+rVV10 in our DFT code (PAW, 480 eV, dipole correction) relaxed up to 6 Å on each side of the interface, and the same atoms of each slab alone, for up to three pairs of endings. The values are those of the pair with the highest work of separation less the cost of its two cuts, which is the potential's less what the bare slabs gain in DFT. Band edges are those of the unstrained bulk crystals in HSE06, plus any spin–orbit shift from r²SCAN in VASP, lined up by the atoms' potentials in each slab's middle, and followed to the interface along any field there.", "check_against_measurements": {"summary": "The barriers were compared with published measurements on 249 pairs, whatever face was measured and with a pair's two barriers related by its measured gap, and were 0.45 eV off for electrons and 0.53 for holes (root mean square), with the largest misses on wide gaps. Their differences between two substrates under one metal beat predicting none, though for electrons only narrowly without the gaps of over 5 eV, but those between two metals on one substrate didn't: they were 0.44 eV off against 0.38, though 70% of those measured at 0.2 eV or more had the right sign. The works were compared with those of 62 pairs, mostly from liquid drops on ceramics or glass and then raised by 28% (the median by which the solid metals' calculated surface energies exceed their liquids' measured surface tensions), and were 0.76 J/m² too high on average, most of all on nitrides, SiC and diamond, and their differences were worse than predicting none (1.04 against 0.54 J/m²). The dipole is unchecked. Where two metals' barriers were calculated to differ by 0.65 eV or more, the measured difference was typically a third of that, so a ranking of metals is the calculation's, and may not hold in real contacts. The 25 electron barriers that were calculated at 0.6 eV or less, with 1.5 eV or more for holes, were 0.5 eV too low on average. About a fifth of the library was added after this comparison: most of its magnets, ordered alloys and semimetals, every crystal of over 24 atoms, and those with Pr, Nd or a noble gas. Eleven electron barriers with those metals, seven of them Cr's, were then 0.77 eV off, or 0.43 without Cr on BN, which was 2.2 eV too low. Three more were stopped unfinished.", "properties": {"electron barrier": {"bar": "missed, with an error in a change of substrate of 0.63 eV, against a bar of 0.40 and 1.31 for predicting no change", "least_change_taken_as_resolved": "0.65 eV"}, "hole barrier": {"bar": "missed, with an error in a change of substrate of 0.80 eV, against a bar of 0.40 and 1.71 for predicting no change", "least_change_taken_as_resolved": "0.8 eV"}}, "failed": {"a barrier's change between two metals on one substrate": "an error of 0.44 eV, against a bar of 0.40 and 0.38 for predicting no change", "work of separation": "an error in a change of 1.04 J/m², against a bar of 0.45 and 0.54 for predicting no change"}}, "known_limit": "Against measurements of liquid metals on crystals with a gap, this method's works of separation did worse than predicting no change. They are those of ideal, clean faces, and can be many times the measured ones, above all on diamond, SiC and nitrides. Our DFT code often warns that a k-mesh, which is shifted off Γ, lacks the crystal's symmetry. For 107 bulk crystals with that warning, the HSE06 gaps were within 0.1 eV of VASP's. Its effect on the slabs is untested.", "warnings": ["Nothing tests how far the two crystals would react in time, or whether this interface could be grown. Other faces, endings or oxygen contents can give very different values."], "caution": "Some of these results are doubtful; see the notes after them.", "substrate": {"formula": "Ag2O3", "space_group": "Fdd2", "lattice_lengths_A": [10.478, 12.9, 3.621], "face": "(010)", "cells_in_the_ending": 1, "outer_planes_before_relaxing": "O, Ag at 0.5 Å, O at 1.1 Å, Ag at 1.7 Å", "on_the_relaxed_bare_face": "each element's outermost atom lies at a depth of 0.0 Å for O and 0.5 Å for Ag", "hse06_gap_eV": 1.7, "r2scan_rvv10_gap_without_spin_orbit_coupling_eV": 0.71, "spin_orbit_coupling_included": true, "bare_ionisation_energy_eV": 7.61, "bare_electron_affinity_eV": 5.91}, "film": {"formula": "YPd3", "space_group": "Pm-3m", "lattice_lengths_A": [4.083, 4.083, 4.083], "face": "(110)", "cells_in_the_ending": 1, "outer_planes_before_relaxing": "YPd, Pd₂ at 1.4 Å, YPd at 2.9 Å", "on_the_relaxed_bare_face": "each element's outermost atom lies at a depth of 0.0 Å for Y and 0.0 Å for Pd", "note": "The lattice lengths are the unstrained crystal's, and the bare levels the strained film's.", "bare_work_function_eV": 3.38}, "fit": "3 cells of YPd₃(110) on 4 of Ag₂O₃(010), with [1-11] along [001], in 75.9 Å² and 188 atoms; the film is strained by +4.8% and +2.4% in the plane and −2.3% along its normal", "values": {"electron_barrier_eV": 0.22, "hole_barrier_eV": 1.48, "work_of_separation_J_per_m2": 6.67, "shortest_distance_across_A": 1.95, "interface_dipole_eV": -2.75}, "standard_errors": {"electron_barrier_eV": 0.2, "hole_barrier_eV": 0.2, "interface_dipole_eV": 0.2}, "definitions": {"electron_barrier_eV": "The substrate's conduction edge less the Fermi level.", "hole_barrier_eV": "The Fermi level less the substrate's valence edge.", "work_of_separation_J_per_m2": "The energy to part the interface into two relaxed slabs, with the film still strained.", "shortest_distance_across_A": "The shortest distance between an atom of the substrate and one of the film.", "interface_dipole_eV": "How far joining raises the film's levels against the substrate's, from where a common vacuum level puts them.", "standard_errors": "Rough allowances for tied endings, a field in a slab, charge in r²SCAN's bands or a semimetal's gap on the k-mesh. They aren't statistical, and leave out the method's own error."}, "search": ["the learned potential PET-MAD, with D3's dispersion, relaxed 64 placings of 3 pairs of endings, and has a work of separation of 6.75 J/m² for this one", "Ag₂O₃ ends, before relaxing and in one cell of its face, in O, Ag at 0.5 Å, O at 1.1 Å, Ag at 1.7 Å", "YPd₃ ends, before relaxing and in one cell of its face, in YPd, Pd₂ at 1.4 Å, YPd at 2.9 Å"], "other_endings": ["in the same DFT with YPd₃ ending in Pd, YPd at 1.4 Å, Pd₂ at 2.9 Å (the cut goes through a plane of Pd₂, and leaves it partly filled, with Pd), which ranks 0.94 J/m² behind: electron barrier 0.23 eV, hole barrier 1.47 eV, dipole −2.19 eV and work of separation 5.82 J/m², with a bare work function of 3.95 eV for YPd₃ and Pd–O nearest across (its joined cell's furthest atom, of O, moved 2.41 Å; less sure, for charge in r²SCAN's own bands, states deep in a bare slab's gap, a rearranged joined cell and the start of a reaction or of mixing)"], "bonding": "shortest distance across 1.95 Å (Pd–O, the film's atom first); contacts within 1.17 times their covalent radii and 0.7 Å of both atoms' shortest: Pd–O 17.1 per nm² at 1.95–2.30 Å, Y–O 22.4 per nm² at 2.16–2.44 Å, Pd–Ag 2.6 per nm² at 2.69–2.87 Å", "structure": {"cell_A": [[-7.242, 0.0, 0.0], [0.0, -10.478, 0.0], [0.0, 0.0, 46.08]], "symbols": "O Ag O Ag O O Ag O Ag O O Ag O Ag O O Ag O Ag O O Ag O Ag O O Ag O Ag O O Ag O Ag O O Ag O Ag O O Ag O Ag O O Ag O Ag O O Ag O Ag O O Ag O Ag O O Ag O Ag O O Ag O Ag O O Ag O Ag O O Ag O Ag O O Ag O Ag O O Ag O Ag O O Ag O Ag O O Ag O Ag O O Ag O Ag O O Ag O Ag O O Ag O Ag O O Ag O Ag O O Ag O Ag O O Ag O Ag O O Ag O Ag O O Ag O Ag O Pd Pd Y Pd Pd Pd Y Pd Pd Pd Y Pd Pd Pd Y Pd Pd Pd Y Pd Pd Pd Y Pd Pd Pd Y Pd Pd Pd Y Pd Pd Pd Y Pd Pd Pd Y Pd Pd Pd Y Pd Pd Pd Y Pd", "substrate_atoms": 140, "positions_from_the_learned_potential_A": [[-2.82, -2.61, 6.8], [-4.2, -1.3, 7.28], [-3.83, -5.21, 7.55], [-2.63, -3.8, 8.37], [-4.86, -2.46, 8.95], [-2.23, -5.06, 9.96], [-5.43, -1.25, 10.45], [-3.07, -2.62, 11.07], [-5.45, -4.02, 11.66], [-5.84, -0.18, 12.11], [-4.94, -2.8, 13.21], [-6.33, -1.38, 13.67], [-2.15, -5.24, 14.28], [-4.52, -3.86, 14.88], [-3.13, -2.44, 15.34], [-4.03, -5.06, 16.44], [-3.62, -1.24, 16.9], [-4.87, -2.62, 17.5], [-3.62, -4.0, 18.1], [-4.03, -0.18, 18.56], [-3.13, -2.8, 19.66], [-4.52, -1.38, 20.12], [-3.96, -5.24, 20.73], [-2.71, -3.86, 21.33], [-4.94, -2.44, 21.79], [-2.22, -5.06, 22.89], [-5.48, -1.22, 23.35], [-3.17, -2.63, 24.16], [-5.35, -4.05, 24.62], [-6.01, -0.28, 25.14], [-5.0, -3.14, 26.54], [-0.11, -1.82, 25.97], [-1.85, -5.58, 29.15], [-4.6, -4.36, 28.57], [-3.59, -2.49, 29.69], [-6.44, -2.61, 6.8], [-0.58, -1.3, 7.28], [-0.21, -5.21, 7.55], [-6.26, -3.8, 8.37], [-1.24, -2.46, 8.95], [-5.85, -5.06, 9.96], [-1.81, -1.25, 10.45], [-6.69, -2.62, 11.07], [-1.83, -4.02, 11.66], [-2.22, -0.18, 12.11], [-1.32, -2.8, 13.21], [-2.71, -1.38, 13.67], [-5.77, -5.24, 14.28], [-0.9, -3.86, 14.88], [-6.75, -2.44, 15.34], [-0.41, -5.06, 16.44], [-7.24, -1.24, 16.9], [-1.25, -2.62, 17.5], [-7.24, -4.0, 18.1], [-0.41, -0.18, 18.56], [-6.75, -2.8, 19.66], [-0.9, -1.38, 20.12], [-0.34, -5.24, 20.73], [-6.33, -3.86, 21.33], [-1.32, -2.44, 21.79], [-5.84, -5.06, 22.89], [-1.85, -1.24, 23.35], [-6.71, -2.65, 24.12], [-1.86, -4.1, 24.63], [-2.32, -0.33, 25.18], [-1.49, -3.43, 26.56], [-3.64, -1.73, 25.96], [-5.15, -6.54, 28.95], [-6.79, -4.77, 26.96], [-6.71, -3.32, 29.32], [-1.01, -7.85, 6.8], [-2.39, -6.54, 7.28], [-2.02, -10.45, 7.55], [-0.82, -9.04, 8.37], [-3.05, -7.7, 8.95], [-0.42, -10.3, 9.96], [-3.62, -6.48, 10.45], [-1.26, -7.86, 11.07], [-3.64, -9.26, 11.66], [-4.03, -5.42, 12.11], [-3.13, -8.04, 13.21], [-4.52, -6.62, 13.67], [-0.34, 0.0, 14.28], [-2.71, -9.09, 14.88], [-1.32, -7.68, 15.34], [-2.22, -10.3, 16.44], [-1.81, -6.47, 16.9], [-3.06, -7.86, 17.5], [-1.81, -9.24, 18.1], [-2.22, -5.42, 18.56], [-1.32, -8.04, 19.66], [-2.71, -6.62, 20.12], [-2.15, 0.0, 20.73], [-0.9, -9.09, 21.33], [-3.13, -7.68, 21.79], [-0.41, -10.3, 22.89], [-3.62, -6.48, 23.34], [-1.29, -7.88, 23.96], [-3.56, -9.26, 24.62], [-4.02, -5.5, 25.09], [-3.14, -8.25, 26.73], [-5.48, -6.88, 25.95], [-0.59, -1.21, 27.96], [-1.51, -9.81, 27.16], [-5.88, -9.64, 29.37], [-4.63, -7.85, 6.8], [-6.01, -6.54, 7.28], [-5.64, -10.45, 7.55], [-4.45, -9.04, 8.37], [-6.67, -7.7, 8.95], [-4.04, -10.3, 9.96], [-0.0, -6.48, 10.45], [-4.88, -7.86, 11.07], [-0.02, -9.26, 11.66], [-0.41, -5.42, 12.11], [-6.75, -8.04, 13.21], [-0.9, -6.62, 13.67], [-3.96, 0.0, 14.28], [-6.33, -9.09, 14.88], [-4.94, -7.68, 15.34], [-5.84, -10.3, 16.44], [-5.43, -6.47, 16.9], [-6.68, -7.86, 17.5], [-5.43, -9.24, 18.1], [-5.84, -5.42, 18.56], [-4.94, -8.04, 19.66], [-6.33, -6.62, 20.12], [-5.77, 0.0, 20.73], [-4.52, -9.09, 21.33], [-6.75, -7.68, 21.79], [-4.03, -10.3, 22.89], [-0.02, -6.48, 23.31], [-4.86, -7.88, 23.99], [-0.02, -9.27, 24.56], [-0.46, -5.47, 25.01], [-6.99, -8.34, 26.36], [-1.78, -6.78, 26.01], [-4.02, -0.63, 27.63], [-5.3, -9.45, 27.1], [-2.51, -8.93, 29.97], [-1.32, -1.13, 39.28], [-3.84, -9.79, 39.27], [-1.37, -8.95, 38.11], [-6.2, -0.22, 38.06], [-3.77, -9.85, 36.59], [-1.4, -1.08, 36.6], [-6.2, -0.22, 35.28], [-1.38, -8.96, 35.24], [-1.38, -1.09, 33.85], [-3.73, -9.92, 33.98], [-1.32, -8.88, 32.32], [-6.08, -0.26, 32.53], [-3.9, -9.71, 31.43], [-1.02, -1.09, 31.18], [-5.79, -1.36, 28.83], [-0.56, -9.24, 29.6], [-3.74, -4.62, 39.28], [-6.25, -2.81, 39.27], [-3.79, -1.97, 38.11], [-1.37, -3.71, 38.06], [-6.18, -2.86, 36.59], [-3.81, -4.57, 36.6], [-1.38, -3.72, 35.28], [-3.79, -1.97, 35.24], [-3.84, -4.55, 33.88], [-6.14, -2.85, 33.89], [-3.7, -2.01, 32.0], [-1.43, -3.68, 32.49], [-6.3, -2.94, 31.31], [-3.86, -4.67, 31.2], [-1.58, -3.27, 28.74], [-2.88, -0.55, 29.42], [-6.15, -8.11, 39.28], [-1.42, -6.3, 39.27], [-6.2, -5.46, 38.11], [-3.79, -7.21, 38.06], [-1.35, -6.35, 36.59], [-6.22, -8.07, 36.6], [-3.79, -7.21, 35.28], [-6.21, -5.46, 35.24], [-6.23, -8.06, 33.86], [-1.37, -6.35, 33.86], [-6.29, -5.57, 32.22], [-3.84, -7.13, 32.54], [-1.63, -6.15, 31.22], [-6.0, -8.19, 31.14], [-3.18, -7.3, 28.64], [-7.15, -6.3, 29.1]], "relaxed_positions_A": [[-2.82, -2.61, 6.8], [-4.2, -1.3, 7.28], [-3.83, -5.21, 7.55], [-2.63, -3.8, 8.37], [-4.86, -2.46, 8.95], [-2.23, -5.06, 9.96], [-5.43, -1.25, 10.45], [-3.07, -2.62, 11.07], [-5.45, -4.02, 11.66], [-5.84, -0.18, 12.11], [-4.94, -2.8, 13.21], [-6.33, -1.38, 13.67], [-2.15, -5.24, 14.28], [-4.52, -3.86, 14.88], [-3.13, -2.44, 15.34], [-4.03, -5.06, 16.44], [-3.62, -1.24, 16.9], [-4.87, -2.62, 17.5], [-3.62, -4.0, 18.1], [-4.03, -0.18, 18.56], [-3.13, -2.8, 19.66], [-4.52, -1.38, 20.12], [-3.96, -5.24, 20.73], [-2.71, -3.86, 21.33], [-4.94, -2.44, 21.79], [-2.22, -5.06, 22.89], [-5.46, -1.23, 23.36], [-3.16, -2.61, 24.16], [-5.33, -4.05, 24.62], [-5.97, -0.25, 25.09], [-4.97, -3.16, 26.66], [-0.19, -1.67, 26.0], [-1.98, -5.84, 28.85], [-4.63, -4.97, 28.21], [-3.66, -2.56, 29.73], [-6.44, -2.61, 6.8], [-0.58, -1.3, 7.28], [-0.21, -5.21, 7.55], [-6.26, -3.8, 8.37], [-1.24, -2.46, 8.95], [-5.85, -5.06, 9.96], [-1.81, -1.25, 10.45], [-6.69, -2.62, 11.07], [-1.83, -4.02, 11.66], [-2.22, -0.18, 12.11], [-1.32, -2.8, 13.21], [-2.71, -1.38, 13.67], [-5.77, -5.24, 14.28], [-0.9, -3.86, 14.88], [-6.75, -2.44, 15.34], [-0.41, -5.06, 16.44], [-7.24, -1.24, 16.9], [-1.25, -2.62, 17.5], [-7.24, -4.0, 18.1], [-0.41, -0.18, 18.56], [-6.75, -2.8, 19.66], [-0.9, -1.38, 20.12], [-0.34, -5.24, 20.73], [-6.33, -3.86, 21.33], [-1.32, -2.44, 21.79], [-5.84, -5.06, 22.89], [-1.85, -1.22, 23.33], [-6.64, -2.67, 24.05], [-1.88, -4.06, 24.64], [-2.36, -0.27, 25.13], [-1.58, -3.27, 26.61], [-3.62, -1.7, 25.96], [-5.31, -7.07, 28.95], [-6.96, -4.7, 26.89], [-6.7, -3.82, 29.05], [-1.01, -7.85, 6.8], [-2.39, -6.54, 7.28], [-2.02, -10.45, 7.55], [-0.82, -9.04, 8.37], [-3.05, -7.7, 8.95], [-0.42, -10.3, 9.96], [-3.62, -6.48, 10.45], [-1.26, -7.86, 11.07], [-3.64, -9.26, 11.66], [-4.03, -5.42, 12.11], [-3.13, -8.04, 13.21], [-4.52, -6.62, 13.67], [-0.34, 0.0, 14.28], [-2.71, -9.09, 14.88], [-1.32, -7.68, 15.34], [-2.22, -10.3, 16.44], [-1.81, -6.47, 16.9], [-3.06, -7.86, 17.5], [-1.81, -9.24, 18.1], [-2.22, -5.42, 18.56], [-1.32, -8.04, 19.66], [-2.71, -6.62, 20.12], [-2.15, 0.0, 20.73], [-0.9, -9.09, 21.33], [-3.13, -7.68, 21.79], [-0.41, -10.3, 22.89], [-3.62, -6.48, 23.36], [-1.28, -7.86, 23.95], [-3.63, -9.25, 24.64], [-4.03, -5.52, 25.12], [-3.24, -8.35, 26.61], [-5.48, -6.85, 26.09], [-0.56, -1.39, 28.85], [-1.41, -9.95, 27.14], [-5.53, -10.35, 29.58], [-4.63, -7.85, 6.8], [-6.01, -6.54, 7.28], [-5.64, -10.45, 7.55], [-4.45, -9.04, 8.37], [-6.67, -7.7, 8.95], [-4.04, -10.3, 9.96], [-0.0, -6.48, 10.45], [-4.88, -7.86, 11.07], [-0.02, -9.26, 11.66], [-0.41, -5.42, 12.11], [-6.75, -8.04, 13.21], [-0.9, -6.62, 13.67], [-3.96, 0.0, 14.28], [-6.33, -9.09, 14.88], [-4.94, -7.68, 15.34], [-5.84, -10.3, 16.44], [-5.43, -6.47, 16.9], [-6.68, -7.86, 17.5], [-5.43, -9.24, 18.1], [-5.84, -5.42, 18.56], [-4.94, -8.04, 19.66], [-6.33, -6.62, 20.12], [-5.77, 0.0, 20.73], [-4.52, -9.09, 21.33], [-6.75, -7.68, 21.79], [-4.03, -10.3, 22.89], [-0.02, -6.46, 23.32], [-4.89, -7.85, 24.02], [-0.01, -9.25, 24.54], [-0.5, -5.47, 25.01], [-7.03, -8.36, 26.35], [-1.85, -6.81, 26.08], [-3.94, -0.6, 27.64], [-5.48, -9.58, 27.22], [-2.12, -9.19, 29.79], [-1.45, -1.19, 39.12], [-3.96, -9.86, 39.12], [-1.5, -9.02, 37.95], [-6.32, -0.28, 37.9], [-3.89, -9.91, 36.44], [-1.52, -1.14, 36.44], [-6.33, -0.29, 35.13], [-1.5, -9.02, 35.08], [-1.56, -1.13, 33.68], [-3.83, -9.91, 33.72], [-1.61, -9.01, 31.97], [-6.33, -0.37, 32.47], [-4.47, -9.63, 31.18], [-1.03, -1.43, 31.1], [-5.58, -1.91, 28.52], [-0.15, -9.76, 29.59], [-3.86, -4.68, 39.12], [-6.38, -2.87, 39.12], [-3.91, -2.03, 37.95], [-1.5, -3.78, 37.9], [-6.31, -2.92, 36.44], [-3.93, -4.64, 36.44], [-1.5, -3.78, 35.13], [-3.92, -2.03, 35.08], [-3.94, -4.61, 33.7], [-6.29, -2.91, 33.69], [-3.85, -2.05, 31.96], [-1.55, -3.8, 32.37], [-6.35, -3.24, 31.06], [-3.95, -4.72, 30.98], [-1.65, -3.42, 28.77], [-2.92, -0.6, 29.59], [-6.28, -8.17, 39.12], [-1.55, -6.36, 39.12], [-6.33, -5.52, 37.95], [-3.91, -7.27, 37.9], [-1.48, -6.42, 36.44], [-6.35, -8.13, 36.44], [-3.91, -7.27, 35.13], [-6.33, -5.53, 35.08], [-6.33, -8.21, 33.63], [-1.49, -6.46, 33.67], [-6.38, -5.58, 32.31], [-3.91, -7.17, 32.29], [-1.67, -6.16, 30.97], [-6.25, -7.83, 30.9], [-3.26, -7.68, 28.66], [-7.29, -6.64, 28.73]], "largest_force_eV_per_A": 0.035}, "notes_on_the_results": {"warnings": ["Alone, the slab of Ag₂O₃ has states deep in its gap, as a face that isn't fully reconstructed does. Its bare levels, the dipole and the work may therefore be far from a real surface's, and so may the line-up where the crystals hardly bond.", "The Fermi level has reached r²SCAN's own conduction band, whose carriers hold it back, so the barriers are less sure. The edges are read just behind the relaxed atoms.", "The joined cell has rearranged, moving an atom of O in Ag₂O₃ by 4.3 Å and an atom of Y in YPd₃ by 2.0 Å, and another search could end elsewhere.", "The crystals have begun to react or mix, and the values include that. These atoms have lost at least half of their shortest bonds to their own crystal, and are bonded to the other: 6 O of Ag₂O₃ (from Ag to Pd) and 1 Y of YPd₃ (from Pd to O)."]}, "run_times": ["structure search with the learned potential PET-MAD and D3 (188 atoms): 911 s on 16 vCPUs (AMD EPYC).", "r²SCAN+rVV10 potentials and edges of a bulk crystal in our DFT code (10 atoms): 10 s on 16 vCPUs (Intel Xeon).", "HSE06 band edges of a bulk crystal in our DFT code (10 atoms): 29 s on 16 vCPUs (Intel Xeon).", "r²SCAN+rVV10 relaxation of a slab in our DFT code, 5 runs (48 to 188 atoms): 40 to 1,077 s each on 16 vCPUs (AMD EPYC, Intel Xeon).", "r²SCAN+rVV10 single point of a slab in our DFT code, 2 runs (188 atoms): 570 to 581 s each on 60 vCPUs (Intel Xeon).", "r²SCAN+rVV10 single point of a slab in our DFT code, 3 runs (48 to 140 atoms): 58 to 295 s each on 16 vCPUs (AMD EPYC, Intel Xeon)."]}